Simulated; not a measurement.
{"material": "Fm-3m SrF₂(111) on I222 Ag₂BaSnS₄(010)", "family": "junctions of semiconductors and insulators", "design": {"substrate": "Ag2BaSnS4", "film": "SrF2", "fit": 1}, "method": "One abrupt interface between two stoichiometric slabs in vacuum, at 0 K, with the film strained to the substrate. Indices are on the axes of each space group's standard setting. Each crystal was relaxed beforehand in r²SCAN+rVV10 in VASP. The learned potential PET-MAD ranked its faces and endings, and with D3 chose the arrangement, and but for magnetic metals and some other magnets set the film's thinning and inner displacements and each slab's far face, which DFT holds as they are. r²SCAN+rVV10 in our DFT code (PAW, 480 eV, dipole correction) relaxed up to 6 Å on each side of the interface, and the same atoms of each slab alone, for up to three pairs of endings. The values are those of the pair with the highest work of separation less the cost of its two cuts, which is the potential's less what the bare slabs gain in DFT. Band edges are those of the unstrained bulk crystals in HSE06, plus any spin–orbit shift from r²SCAN in VASP, lined up by the atoms' potentials in each slab's middle, and followed to the interface along any field there.", "check_against_measurements": {"summary": "The valence offsets were compared with published measurements on 103 pairs, whatever face was measured, and the conduction offsets on 40, many of them derived from measured gaps. They were 0.91 and 0.93 eV off (root mean square). Half of the valence offsets were within 0.38 eV, but 19 missed by over 1 eV, and the worst by 3.9 eV. Sorted afterwards, those with a face that is said to be made neutral by a partly filled plane, or with a warning of a field, did no better than predicting no change, and those with a gap of over 6 eV were about 1.2 eV off. The work and the dipole are unchecked. About a fifth of the library was added after this comparison: most of its magnets, ordered alloys and semimetals, every crystal of over 24 atoms, and those with Pr, Nd or a noble gas.", "properties": {"valence offset": {"bar": "missed, with a mean error in a change of 0.92 eV, against a bar of 0.35 and 1.76 for predicting no change", "least_change_taken_as_resolved": "0.95 eV"}, "conduction offset": {"bar": "missed, with a mean error in a change of 0.70 eV, against a bar of 0.35 and 1.42 for predicting no change", "least_change_taken_as_resolved": "0.95 eV"}}}, "known_limit": "Our DFT code often warns that a k-mesh, which is shifted off Γ, lacks the crystal's symmetry. For 107 bulk crystals with that warning, the HSE06 gaps were within 0.1 eV of VASP's. Its effect on the slabs is untested.", "warnings": ["Nothing tests how far the two crystals would react in time, or whether this interface could be grown. Other faces, endings or oxygen contents can give very different values."], "substrate": {"formula": "Ag2BaSnS4", "space_group": "I222", "lattice_lengths_A": [6.845, 7.15, 8.089], "face": "(010)", "cells_in_the_ending": 1, "outer_planes_before_relaxing": "S₂, Ag₂BaSn at 1.4 Å, S₂ at 2.8 Å", "on_the_relaxed_bare_face": "each element's outermost atom lies at a depth of 0.0 Å for S, 1.3 Å for Sn, 1.4 Å for Ag and 1.5 Å for Ba", "hse06_gap_eV": 1.32, "r2scan_rvv10_gap_without_spin_orbit_coupling_eV": 0.72, "spin_orbit_coupling_included": true, "bare_ionisation_energy_eV": 5.44, "bare_electron_affinity_eV": 4.12}, "film": {"formula": "SrF2", "space_group": "Fm-3m", "lattice_lengths_A": [5.774, 5.774, 5.774], "face": "(111)", "cells_in_the_ending": 1, "outer_planes_before_relaxing": "F, Sr at 0.8 Å, F at 1.7 Å", "on_the_relaxed_bare_face": "each element's outermost atom lies at a depth of 0.0 Å for F and 0.9 Å for Sr", "note": "The lattice lengths are the unstrained crystal's, and the bare levels the strained film's.", "hse06_gap_eV": 9.07, "r2scan_rvv10_gap_without_spin_orbit_coupling_eV": 7.5, "spin_orbit_coupling_included": true, "bare_ionisation_energy_eV": 9.6, "bare_electron_affinity_eV": 0.53}, "fit": "4 cells of SrF₂(111) on 1 of Ag₂BaSnS₄(010), with [1-21] along [100], in 55.4 Å² and 128 atoms; the film is strained by −0.9% and −3.2% in the plane and +2.0% along its normal", "values": {"valence_offset_eV": -4.71, "conduction_offset_eV": 3.04, "work_of_separation_J_per_m2": 0.32, "shortest_distance_across_A": 2.74, "interface_dipole_eV": -0.55, "alignment": "straddling (type I), with the lower conduction edge in Ag₂BaSnS₄ and the higher valence edge in Ag₂BaSnS₄"}, "standard_errors": {}, "definitions": {"valence_offset_eV": "The film's valence edge less the substrate's.", "conduction_offset_eV": "The film's conduction edge less the substrate's.", "work_of_separation_J_per_m2": "The energy to part the interface into two relaxed slabs, with the film still strained.", "shortest_distance_across_A": "The shortest distance between an atom of the substrate and one of the film.", "interface_dipole_eV": "How far joining raises the film's levels against the substrate's, from where a common vacuum level puts them."}, "search": ["the learned potential PET-MAD, with D3's dispersion, relaxed 32 placings, and has a work of separation of 0.33 J/m² for this one", "Ag₂BaSnS₄ ends, before relaxing and in one cell of its face, in S₂, Ag₂BaSn at 1.4 Å, S₂ at 2.8 Å", "SrF₂ ends, before relaxing and in one cell of its face, in F, Sr at 0.8 Å, F at 1.7 Å"], "other_endings": [], "bonding": "shortest distance across 2.74 Å (F–Ba, the film's atom first); contacts within 1.17 times their covalent radii and 0.7 Å of both atoms' shortest: F–Ba 1.8 per nm² at 2.74 Å, Sr–S 3.6 per nm² at 3.04–3.30 Å", "structure": {"cell_A": [[6.845, 0.0, 0.0], [0.0, 8.089, 0.0], [0.0, 0.0, 60.48]], "symbols": "S S Ag Ag Ba Sn S S S S Ag Ag Ba Sn S S S S Ag Ag Ba Sn S S S S Ag Ag Ba Sn S S S S Ag Ag Ba Sn S S S S Ag Ag Ba Sn S S S S Ag Ag Ba Sn S S F Sr F F Sr F F Sr F F Sr F F Sr F F Sr F F Sr F F Sr F F Sr F F Sr F F Sr F F Sr F F Sr F F Sr F F Sr F F Sr F F Sr F F Sr F F Sr F F Sr F F Sr F F Sr F F Sr F F Sr F", "substrate_atoms": 56, "positions_from_the_learned_potential_A": [[4.74, 2.49, 7.77], [2.1, 5.6, 7.77], [0.14, 5.5, 9.18], [6.71, 2.59, 9.18], [3.42, 8.09, 9.3], [3.42, 4.05, 9.02], [1.96, 2.68, 10.43], [4.89, 5.41, 10.43], [1.41, 6.71, 11.43], [5.44, 1.39, 11.43], [3.4, 1.52, 12.78], [3.45, 6.56, 12.78], [0.0, 4.05, 12.75], [6.84, 0.0, 12.8], [5.45, 6.71, 14.19], [1.39, 1.38, 14.19], [4.81, 2.67, 14.98], [2.03, 5.42, 14.98], [0.0, 5.57, 16.37], [0.0, 2.52, 16.37], [3.42, 0.0, 16.37], [3.42, 4.04, 16.37], [2.03, 2.67, 17.76], [4.81, 5.42, 17.76], [1.39, 6.71, 18.55], [5.45, 1.38, 18.55], [3.42, 1.52, 19.94], [3.42, 6.57, 19.94], [0.0, 4.04, 19.94], [0.0, 0.0, 19.94], [5.45, 6.71, 21.34], [1.39, 1.38, 21.34], [4.81, 2.67, 22.13], [2.03, 5.42, 22.13], [0.0, 5.57, 23.52], [0.0, 2.52, 23.52], [3.42, 0.0, 23.52], [3.42, 4.04, 23.52], [2.03, 2.67, 24.91], [4.81, 5.42, 24.91], [1.39, 6.71, 25.7], [5.45, 1.38, 25.7], [3.44, 1.49, 27.11], [3.4, 6.6, 27.13], [0.0, 4.05, 27.11], [6.84, 8.09, 27.1], [5.43, 6.73, 28.49], [1.41, 1.36, 28.47], [4.79, 2.62, 29.34], [2.0, 5.53, 29.39], [6.8, 5.51, 30.68], [6.84, 2.58, 30.58], [3.42, 0.01, 30.9], [3.41, 4.07, 30.71], [1.95, 2.64, 31.94], [4.83, 5.46, 32.04], [5.78, 7.99, 52.71], [0.07, 1.92, 51.84], [1.2, 7.99, 50.96], [0.09, 1.92, 49.34], [1.21, 7.99, 48.46], [5.76, 7.99, 47.59], [1.23, 7.99, 45.93], [5.78, 7.99, 45.06], [0.06, 1.92, 44.19], [5.79, 7.99, 42.53], [0.07, 1.92, 41.66], [1.2, 7.99, 40.79], [0.09, 1.92, 39.13], [1.22, 7.99, 38.28], [5.79, 7.98, 37.38], [1.28, 7.98, 35.74], [5.8, 7.98, 34.89], [6.83, 1.88, 34.03], [5.78, 3.94, 52.71], [0.07, 5.96, 51.84], [1.2, 3.94, 50.96], [0.09, 5.96, 49.34], [1.21, 3.94, 48.46], [5.76, 3.94, 47.59], [1.23, 3.94, 45.93], [5.78, 3.94, 45.06], [0.06, 5.97, 44.19], [5.79, 3.94, 42.53], [0.07, 5.97, 41.66], [1.2, 3.94, 40.79], [0.09, 5.96, 39.13], [1.2, 3.94, 38.27], [5.74, 3.94, 37.35], [1.19, 3.96, 35.77], [5.79, 3.96, 34.83], [0.18, 6.03, 33.99], [2.36, 1.92, 52.71], [3.49, 3.94, 51.84], [4.62, 1.92, 50.96], [3.51, 3.94, 49.34], [4.64, 1.92, 48.46], [2.34, 1.92, 47.59], [4.65, 1.92, 45.93], [2.36, 1.92, 45.06], [3.48, 3.94, 44.19], [2.37, 1.92, 42.53], [3.5, 3.94, 41.66], [4.62, 1.92, 40.79], [3.51, 3.94, 39.13], [4.63, 1.92, 38.25], [2.33, 1.92, 37.39], [4.62, 1.83, 35.75], [2.32, 1.94, 34.9], [3.49, 3.92, 34.29], [2.36, 5.96, 52.71], [3.49, 7.99, 51.84], [4.62, 5.96, 50.96], [3.51, 7.99, 49.34], [4.64, 5.97, 48.46], [2.34, 5.97, 47.59], [4.65, 5.96, 45.93], [2.36, 5.97, 45.06], [3.48, 7.99, 44.19], [2.37, 5.96, 42.53], [3.5, 7.99, 41.66], [4.62, 5.97, 40.79], [3.51, 7.99, 39.13], [4.64, 5.96, 38.27], [2.35, 5.96, 37.38], [4.67, 6.03, 35.74], [2.39, 5.95, 34.9], [3.49, 8.04, 33.6]], "relaxed_positions_A": [[4.74, 2.49, 7.77], [2.1, 5.6, 7.77], [0.14, 5.5, 9.18], [6.71, 2.59, 9.18], [3.42, 8.09, 9.3], [3.42, 4.05, 9.02], [1.96, 2.68, 10.43], [4.89, 5.41, 10.43], [1.41, 6.71, 11.43], [5.44, 1.39, 11.43], [3.4, 1.52, 12.78], [3.45, 6.56, 12.78], [0.0, 4.05, 12.75], [6.84, 0.0, 12.8], [5.45, 6.71, 14.19], [1.39, 1.38, 14.19], [4.81, 2.67, 14.98], [2.03, 5.42, 14.98], [0.0, 5.57, 16.37], [0.0, 2.52, 16.37], [3.42, 0.0, 16.37], [3.42, 4.04, 16.37], [2.03, 2.67, 17.76], [4.81, 5.42, 17.76], [1.39, 6.71, 18.55], [5.45, 1.38, 18.55], [3.42, 1.52, 19.94], [3.42, 6.57, 19.94], [0.0, 4.04, 19.94], [0.0, 0.0, 19.94], [5.45, 6.71, 21.34], [1.39, 1.38, 21.34], [4.81, 2.67, 22.13], [2.03, 5.42, 22.13], [0.0, 5.57, 23.52], [0.0, 2.52, 23.52], [3.42, 0.0, 23.52], [3.42, 4.04, 23.52], [2.03, 2.67, 24.91], [4.81, 5.42, 24.91], [1.39, 6.71, 25.7], [5.45, 1.38, 25.7], [3.43, 1.5, 27.1], [3.39, 6.61, 27.12], [-0.0, 4.06, 27.09], [6.84, 8.09, 27.1], [5.42, 6.74, 28.49], [1.41, 1.36, 28.47], [4.79, 2.65, 29.36], [1.97, 5.55, 29.42], [6.76, 5.52, 30.68], [6.86, 2.61, 30.57], [3.41, 0.04, 30.87], [3.4, 4.09, 30.72], [1.95, 2.67, 31.97], [4.79, 5.49, 32.08], [5.8, 7.97, 52.69], [0.08, 1.9, 51.82], [1.21, 7.97, 50.94], [0.1, 1.9, 49.32], [1.23, 7.97, 48.44], [5.78, 7.97, 47.57], [1.24, 7.97, 45.91], [5.79, 7.97, 45.04], [0.07, 1.9, 44.17], [5.8, 7.97, 42.51], [0.09, 1.9, 41.64], [1.22, 7.97, 40.76], [0.1, 1.9, 39.11], [1.23, 7.97, 38.25], [5.8, 7.96, 37.37], [1.3, 7.95, 35.74], [5.81, 7.95, 34.87], [6.84, 1.85, 34.04], [5.8, 3.92, 52.69], [0.08, 5.94, 51.82], [1.21, 3.92, 50.94], [0.1, 5.95, 49.32], [1.23, 3.92, 48.44], [5.78, 3.92, 47.57], [1.24, 3.92, 45.91], [5.79, 3.92, 45.04], [0.07, 5.95, 44.17], [5.8, 3.92, 42.51], [0.09, 5.95, 41.64], [1.22, 3.92, 40.76], [0.1, 5.95, 39.11], [1.22, 3.93, 38.24], [5.76, 3.92, 37.34], [1.2, 3.94, 35.76], [5.82, 3.94, 34.8], [0.19, 6.01, 34.0], [2.37, 1.9, 52.69], [3.51, 3.92, 51.82], [4.64, 1.9, 50.94], [3.52, 3.92, 49.32], [4.65, 1.9, 48.44], [2.36, 1.9, 47.57], [4.66, 1.9, 45.91], [2.37, 1.9, 45.04], [3.5, 3.92, 44.17], [2.38, 1.9, 42.51], [3.51, 3.92, 41.64], [4.64, 1.9, 40.76], [3.52, 3.92, 39.11], [4.65, 1.9, 38.23], [2.34, 1.91, 37.39], [4.64, 1.8, 35.74], [2.34, 1.91, 34.89], [3.51, 3.89, 34.34], [2.37, 5.95, 52.69], [3.51, 7.97, 51.82], [4.64, 5.95, 50.94], [3.52, 7.97, 49.32], [4.65, 5.95, 48.44], [2.36, 5.95, 47.57], [4.66, 5.95, 45.91], [2.37, 5.95, 45.04], [3.5, 7.97, 44.17], [2.38, 5.95, 42.51], [3.51, 7.97, 41.64], [4.64, 5.95, 40.76], [3.52, 7.97, 39.11], [4.65, 5.94, 38.24], [2.37, 5.94, 37.36], [4.68, 6.01, 35.73], [2.41, 5.93, 34.87], [3.48, 8.05, 33.61]], "largest_force_eV_per_A": 0.066}, "run_times": ["structure search with the learned potential PET-MAD and D3 (128 atoms): 220 s on 16 vCPUs (AMD EPYC).", "r²SCAN+rVV10 potentials and edges of a bulk crystal in our DFT code, 2 runs (3 to 8 atoms): 7 to 8 s each on 16 vCPUs (AMD EPYC, Intel Xeon).", "HSE06 band edges of a bulk crystal in our DFT code, 2 runs (3 to 8 atoms): 9 s each on 16 vCPUs (AMD EPYC, Intel Xeon).", "r²SCAN+rVV10 relaxation of a slab in our DFT code, 3 runs (56 to 128 atoms): 25 to 347 s each on 16 vCPUs (Intel Xeon).", "r²SCAN+rVV10 single point of a slab in our DFT code, 3 runs (56 to 128 atoms): 52 to 318 s each on 16 vCPUs (Intel Xeon)."]}